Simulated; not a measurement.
{"formula": "EuSi6ON8", "space_group": "Imm2", "property": "magnetic ground state among collinear orders", "method": {"name": "r²SCAN", "program": "dft", "known_error": "On compounds whose moments are Eu's in our tests, it told rightly whether a magnet has a net moment or is an antiferromagnet in 40 of 65, gave a net moment to 25 of the 51 antiferromagnets, and gave moments to all 6 that have no magnetic order. Its competing phases and elements may have used any of our builds. Put on one zero, their energies agreed within 0.13 meV per atom in nine of ten, but about one magnetic run in fifty ended in another state."}, "notes": ["The moments are spins alone, and a site's is that within a sphere whose radius is about 0.4 of its atom's shortest bond.", "r²SCAN can make the volume of a compound of divalent Eu 5% too small.", "r²SCAN puts europium's filled 4f states too high, so the real gap may be much wider than r²SCAN's."], "caution": "Some of these results are doubtful; see the notes after them.", "structure": {"cell": {"a": 8.16, "b": 9.64, "c": 4.838}, "sites": [["Eu", "2a", 0, 0, 0], ["Si", "4d", 0, 0.3377, 0.3807], ["Si", "8e", 0.1945, 0.3392, 0.8841], ["O", "2b", 0, 0.5, 0.2975], ["N", "4c", 0.2302, 0, 0.3493], ["N", "4d", 0, 0.31, 0.7302], ["N", "8e", 0.1724, 0.275, 0.2205]], "relaxed_in": "r²SCAN", "starting_structure": "a guess, made by putting other elements into another crystal's structure, and relaxing or resizing it with learned potentials"}, "values": {"magnetic_order": "ferromagnetic", "kind_of_order_is_decided_in_this_method": false, "net_moment_μB_per_formula_unit": 7.0, "magnetisation_T": 0.43, "site_moments_μB": {"Eu": 6.8}, "list_of_orders": [{"order": "parallel spins", "energy_meV_per_magnetic_atom": 0}, {"order": "spins opposed in none of the Eu–Eu pairs at 4.84 Å and half at 6.76 Å", "energy_meV_per_magnetic_atom": 0.4}, {"order": "spins opposed in all of the Eu–Eu pairs at 4.84 Å and half at 6.76 Å", "energy_meV_per_magnetic_atom": 0.6}, {"order": "spins opposed in none of the Eu–Eu pairs at 4.84 Å and all at 6.76 Å", "energy_meV_per_magnetic_atom": 0.7}]}, "ground_state": {"method": "r²SCAN", "program": "dft", "energy_above_hull_meV_per_atom": 29}, "notes_on_the_results": {"notes": ["By their coarse meshes of k-points, the list's energies can be several meV off.", "The lowest orders that were compared lie within 1 meV per magnetic atom of each other, so in this method the crystal would order only below about 10 K, if at all, unless other pairs of spins couple more strongly.", "The magnetic order is undecided, since the lowest states are too close to rank with confidence. One of them has opposed spins and no net moment, and the values are for another.", "This is the lowest state found from four collinear starts. The list's distances and energies, per Eu, are from rougher runs with fewer k-points, on the structure relaxed from parallel spins. With the full k-points, and relaxed only where that promised a gain, the best other state lies 0.4 meV per Eu higher. The gap depends on the order: in r²SCAN and on the same k-points, another state, with opposed spins and no net moment, has a gap that is 0.13 eV wider."]}}